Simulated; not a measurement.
{"material": "P-1 HfZrO₄(001) [baddeleyite (001)] on Cmce Bi₂TeO₆(010)", "family": "junctions of semiconductors and insulators", "design": {"substrate": "Bi2TeO6", "film": "HfZrO4", "fit": 1}, "method": "One abrupt interface between two stoichiometric slabs in vacuum, at 0 K, with the film strained to the substrate. Indices are on the axes of each space group's standard setting. Each crystal was relaxed beforehand in r²SCAN+rVV10 in VASP. The learned potential PET-MAD ranked its faces and endings, and with D3 chose the arrangement, and but for magnetic metals and some other magnets set the film's thinning and inner displacements and each slab's far face, which DFT holds as they are. r²SCAN+rVV10 in our DFT code (PAW, 480 eV, dipole correction) relaxed up to 6 Å on each side of the interface, and the same atoms of each slab alone, for up to three pairs of endings. The values are those of the pair with the highest work of separation less the cost of its two cuts, which is the potential's less what the bare slabs gain in DFT. Band edges are those of the unstrained bulk crystals in HSE06, plus any spin–orbit shift from r²SCAN in VASP, lined up by the atoms' potentials in each slab's middle, and followed to the interface along any field there.", "check_against_measurements": {"summary": "The valence offsets were compared with published measurements on 103 pairs, whatever face was measured, and the conduction offsets on 40, many of them derived from measured gaps. They were 0.91 and 0.93 eV off (root mean square). Half of the valence offsets were within 0.38 eV, but 19 missed by over 1 eV, and the worst by 3.9 eV. Sorted afterwards, those with a face that is said to be made neutral by a partly filled plane, or with a warning of a field, did no better than predicting no change, and those with a gap of over 6 eV were about 1.2 eV off. The work and the dipole are unchecked. About a fifth of the library was added after this comparison: most of its magnets, ordered alloys and semimetals, every crystal of over 24 atoms, and those with Pr, Nd or a noble gas.", "properties": {"valence offset": {"bar": "missed, with a mean error in a change of 0.92 eV, against a bar of 0.35 and 1.76 for predicting no change", "least_change_taken_as_resolved": "0.95 eV"}, "conduction offset": {"bar": "missed, with a mean error in a change of 0.70 eV, against a bar of 0.35 and 1.42 for predicting no change", "least_change_taken_as_resolved": "0.95 eV"}}}, "known_limit": "Our DFT code often warns that a k-mesh, which is shifted off Γ, lacks the crystal's symmetry. For 107 bulk crystals with that warning, the HSE06 gaps were within 0.1 eV of VASP's. Its effect on the slabs is untested.", "warnings": ["HfZrO₄ is a small ordered cell, which stands for a crystal whose mixed atoms are usually disordered. Its gap and band edges may differ from a random one's by a few tenths of an eV.", "Nothing tests how far the two crystals would react in time, or whether this interface could be grown. Other faces, endings or oxygen contents can give very different values."], "caution": "Some of these results are doubtful; see the notes after them.", "substrate": {"formula": "Bi2TeO6", "space_group": "Cmce", "lattice_lengths_A": [5.362, 16.491, 5.373], "face": "(010)", "cells_in_the_ending": 1, "outer_planes_before_relaxing": "O₂, Bi₂ at 1.3 Å, O₂ at 2.3 Å (the cut goes through a plane of O₄, and leaves it partly filled, with O₂)", "on_the_relaxed_bare_face": "each element's outermost atom lies at a depth of 0.0 Å for O, 1.0 Å for Bi and 4.1 Å for Te", "hse06_gap_eV": 2.97, "r2scan_rvv10_gap_without_spin_orbit_coupling_eV": 2.15, "spin_orbit_coupling_included": true, "bare_ionisation_energy_eV": 8.23, "bare_electron_affinity_eV": 5.26}, "film": {"formula": "HfZrO4", "space_group": "P-1", "lattice_lengths_A": [5.118, 5.194, 5.295], "face": "(001)", "cells_in_the_ending": 1, "outer_planes_before_relaxing": "O, HfO at 0.8 Å, ZrO at 1.5 Å, O₂ at 2.5 Å (the cut goes through a plane of O₂, and leaves it partly filled, with O)", "on_the_relaxed_bare_face": "each element's outermost atom lies at a depth of 0.0 Å for O, 0.8 Å for Hf and 1.0 Å for Zr", "note": "The lattice lengths are the unstrained crystal's, and the bare levels the strained film's.", "hse06_gap_eV": 5.37, "r2scan_rvv10_gap_without_spin_orbit_coupling_eV": 4.29, "spin_orbit_coupling_included": true, "bare_ionisation_energy_eV": 8.25, "bare_electron_affinity_eV": 2.89}, "fit": "1 cell of HfZrO₄(001) on 1 of Bi₂TeO₆(010), with [100] along [100], in 28.8 Å² and 102 atoms; the film is strained by +4.8% and +3.5% in the plane and −3.3% along its normal", "values": {"valence_offset_eV": -0.43, "conduction_offset_eV": 1.97, "work_of_separation_J_per_m2": 2.35, "shortest_distance_across_A": 2.09, "interface_dipole_eV": -0.41, "alignment": "straddling (type I), with the lower conduction edge in Bi₂TeO₆ and the higher valence edge in Bi₂TeO₆"}, "standard_errors": {}, "definitions": {"valence_offset_eV": "The film's valence edge less the substrate's.", "conduction_offset_eV": "The film's conduction edge less the substrate's.", "work_of_separation_J_per_m2": "The energy to part the interface into two relaxed slabs, with the film still strained.", "shortest_distance_across_A": "The shortest distance between an atom of the substrate and one of the film.", "interface_dipole_eV": "How far joining raises the film's levels against the substrate's, from where a common vacuum level puts them."}, "search": ["the learned potential PET-MAD, with D3's dispersion, relaxed 32 placings of 2 pairs of endings, and has a work of separation of 2.32 J/m² for this one", "Bi₂TeO₆ ends, before relaxing and in one cell of its face, in O₂, Bi₂ at 1.3 Å, O₂ at 2.3 Å (the cut goes through a plane of O₄, and leaves it partly filled, with O₂)", "HfZrO₄ ends, before relaxing and in one cell of its face, in O, HfO at 0.8 Å, ZrO at 1.5 Å, O₂ at 2.5 Å (the cut goes through a plane of O₂, and leaves it partly filled, with O)", "HfZrO₄'s indices are on its ordered cell's axes, and its (001) is the (001) face of its parent baddeleyite"], "other_endings": ["in the same DFT with HfZrO₄ ending in O, ZrO at 0.8 Å, HfO at 1.6 Å, O₂ at 2.5 Å (the cut goes through a plane of O₂, and leaves it partly filled, with O), which ranks 0.14 J/m² behind: valence offset +0.25 eV, conduction offset +2.65 eV, dipole +0.26 eV and work of separation 2.21 J/m², with a bare ionisation energy of 8.23 eV for HfZrO₄ and Zr–O nearest across (its joined cell's furthest atom, of O, moved 1.26 Å; less sure, for a rearranged joined cell)"], "bonding": "shortest distance across 2.09 Å (Zr–O, the film's atom first); contacts within 1.17 times their covalent radii and 0.7 Å of both atoms' shortest: Zr–O 6.9 per nm² at 2.09–2.56 Å, Hf–O 3.5 per nm² at 2.18 Å, O–Bi 6.9 per nm² at 2.26–2.27 Å", "structure": {"cell_A": [[5.362, 0.0, 0.0], [0.0, 5.373, 0.0], [0.0, 0.0, 60.48]], "symbols": "O O Bi Bi O O O O Te Te O O O O Bi Bi O O O O Bi Bi O O O O Te Te O O O O Bi Bi O O O O Bi Bi O O O O Te Te O O O O Bi Bi O O O O Hf Zr O O O O Zr Hf O O O O Hf Zr O O O O Zr Hf O O O O Hf Zr O O O O Zr Hf O O O O Hf Zr O O O O Zr Hf O O", "substrate_atoms": 54, "positions_from_the_learned_potential_A": [[3.95, 1.72, 7.72], [1.27, 0.97, 7.72], [2.91, 0.31, 8.77], [0.22, 2.38, 8.77], [2.53, 2.12, 10.04], [5.21, 0.56, 10.04], [4.23, 3.77, 11.36], [1.54, 4.29, 11.36], [2.64, 2.68, 11.85], [5.32, 0.0, 11.85], [1.06, 1.59, 12.31], [3.74, 1.1, 12.31], [2.68, 3.08, 13.69], [5.36, 4.98, 13.69], [2.68, 5.32, 14.7], [5.36, 2.74, 14.7], [1.34, 4.03, 15.97], [4.02, 4.03, 15.97], [1.34, 1.34, 16.01], [4.02, 1.34, 16.01], [0.0, 0.05, 17.27], [2.68, 2.63, 17.27], [5.36, 2.29, 18.29], [2.68, 0.39, 18.29], [1.34, 4.03, 19.67], [4.02, 4.03, 19.67], [5.36, 2.69, 20.11], [2.68, 0.0, 20.11], [4.02, 1.34, 20.55], [1.34, 1.34, 20.55], [5.36, 3.08, 21.93], [2.68, 4.98, 21.93], [5.36, 5.32, 22.95], [2.68, 2.74, 22.95], [4.02, 4.03, 24.21], [1.34, 4.03, 24.21], [4.02, 1.34, 24.25], [1.34, 1.34, 24.25], [2.68, 0.05, 25.52], [0.0, 2.63, 25.52], [2.68, 2.29, 26.53], [5.36, 0.39, 26.53], [4.31, 3.79, 27.88], [1.62, 4.29, 27.94], [2.71, 2.7, 28.35], [0.03, 5.37, 28.38], [1.14, 1.61, 28.87], [3.82, 1.11, 28.87], [2.91, 3.29, 30.12], [0.1, 4.86, 30.22], [2.23, 5.02, 31.56], [4.88, 2.64, 31.25], [1.5, 2.98, 32.19], [4.0, 4.16, 32.59], [1.74, 3.6, 52.76], [4.22, 0.84, 52.45], [0.46, 4.87, 51.92], [2.97, 2.22, 51.75], [4.45, 3.56, 51.28], [1.36, 1.09, 50.94], [1.34, 4.07, 50.19], [3.47, 1.75, 49.7], [5.12, 3.0, 49.34], [2.17, 0.26, 49.05], [3.91, 4.52, 48.72], [0.57, 1.39, 48.14], [0.91, 4.03, 47.75], [2.89, 0.89, 47.08], [4.69, 5.19, 46.88], [1.68, 2.5, 46.45], [3.5, 3.58, 46.25], [0.06, 1.35, 45.49], [0.49, 4.13, 45.3], [2.41, 1.9, 44.55], [4.23, 2.98, 44.35], [1.21, 0.28, 43.91], [3.02, 4.58, 43.71], [4.97, 1.42, 42.96], [0.03, 4.06, 42.78], [1.99, 0.9, 42.03], [3.79, 5.21, 41.83], [0.78, 2.51, 41.4], [2.6, 3.59, 41.2], [4.51, 1.36, 40.44], [4.94, 4.15, 40.25], [1.5, 1.91, 39.5], [3.32, 2.99, 39.3], [0.31, 0.29, 38.86], [2.11, 4.6, 38.66], [4.07, 1.46, 37.94], [4.46, 4.1, 37.72], [1.05, 0.9, 36.98], [2.83, 5.18, 36.75], [5.21, 2.53, 36.36], [1.64, 3.63, 36.08], [3.59, 1.32, 35.42], [4.0, 4.1, 35.19], [0.6, 1.93, 34.49], [2.35, 2.93, 34.1], [4.82, 0.21, 34.0], [1.39, 4.93, 33.68], [3.73, 1.46, 32.82]], "relaxed_positions_A": [[3.95, 1.72, 7.72], [1.27, 0.97, 7.72], [2.91, 0.31, 8.77], [0.22, 2.38, 8.77], [2.53, 2.12, 10.04], [5.21, 0.56, 10.04], [4.23, 3.77, 11.36], [1.54, 4.29, 11.36], [2.64, 2.68, 11.85], [5.32, 0.0, 11.85], [1.06, 1.59, 12.31], [3.74, 1.1, 12.31], [2.68, 3.08, 13.69], [5.36, 4.98, 13.69], [2.68, 5.32, 14.7], [5.36, 2.74, 14.7], [1.34, 4.03, 15.97], [4.02, 4.03, 15.97], [1.34, 1.34, 16.01], [4.02, 1.34, 16.01], [0.0, 0.05, 17.27], [2.68, 2.63, 17.27], [5.36, 2.29, 18.29], [2.68, 0.39, 18.29], [1.34, 4.03, 19.67], [4.02, 4.03, 19.67], [5.36, 2.69, 20.11], [2.68, 0.0, 20.11], [4.02, 1.34, 20.55], [1.34, 1.34, 20.55], [5.36, 3.08, 21.93], [2.68, 4.98, 21.93], [5.36, 5.32, 22.95], [2.68, 2.74, 22.95], [4.02, 4.03, 24.21], [1.34, 4.03, 24.21], [4.02, 1.34, 24.25], [1.34, 1.34, 24.25], [2.68, 0.05, 25.52], [0.0, 2.63, 25.52], [2.68, 2.29, 26.53], [5.36, 0.39, 26.53], [4.29, 3.81, 27.88], [1.6, 4.27, 27.93], [2.71, 2.7, 28.34], [0.03, 5.37, 28.38], [1.15, 1.6, 28.84], [3.83, 1.12, 28.83], [2.9, 3.27, 30.1], [0.08, 4.87, 30.2], [2.22, 5.0, 31.55], [4.88, 2.63, 31.23], [1.49, 2.96, 32.18], [3.99, 4.13, 32.58], [1.72, 3.59, 52.74], [4.2, 0.83, 52.42], [0.43, 4.86, 51.9], [2.94, 2.21, 51.73], [4.42, 3.56, 51.25], [1.33, 1.08, 50.92], [1.31, 4.06, 50.16], [3.44, 1.75, 49.68], [5.09, 3.0, 49.31], [2.15, 0.26, 49.02], [3.88, 4.51, 48.7], [0.54, 1.38, 48.12], [0.88, 4.02, 47.73], [2.86, 0.88, 47.05], [4.67, 5.19, 46.85], [1.65, 2.49, 46.42], [3.47, 3.57, 46.22], [0.03, 1.34, 45.47], [0.46, 4.13, 45.28], [2.38, 1.89, 44.52], [4.2, 2.97, 44.32], [1.19, 0.28, 43.89], [2.99, 4.58, 43.68], [4.95, 1.42, 42.94], [0.0, 4.05, 42.75], [1.96, 0.9, 42.01], [3.76, 5.2, 41.8], [0.75, 2.5, 41.37], [2.57, 3.58, 41.17], [4.49, 1.36, 40.42], [4.92, 4.14, 40.23], [1.48, 1.9, 39.47], [3.3, 2.99, 39.27], [0.28, 0.29, 38.84], [2.08, 4.59, 38.63], [4.04, 1.45, 37.9], [4.44, 4.09, 37.7], [1.01, 0.89, 36.94], [2.8, 5.19, 36.73], [5.18, 2.53, 36.34], [1.61, 3.62, 36.05], [3.55, 1.33, 35.37], [3.97, 4.1, 35.18], [0.57, 1.93, 34.47], [2.33, 2.91, 34.1], [4.81, 0.2, 33.98], [1.38, 4.93, 33.66], [3.74, 1.42, 32.76]], "largest_force_eV_per_A": 0.037}, "notes_on_the_results": {"warnings": ["Bi₂TeO₆'s bare levels, and so the dipole, are those of its partly filled plane, and may be far from a real surface's. So may the line-up, where the crystals hardly bond.", "In the slab of HfZrO₄, the elements' potentials have shifted from the bulk's by amounts that differ by 0.45 eV, and their mean places its edges.", "HfZrO₄'s bare levels, and so the dipole, are those of its partly filled plane, and may be far from a real surface's. So may the line-up, where the crystals hardly bond."]}, "run_times": ["structure search with the learned potential PET-MAD and D3 (102 atoms): 270 s on 16 vCPUs (Intel Xeon).", "r²SCAN+rVV10 potentials and edges of a bulk crystal in our DFT code, 2 runs (12 to 18 atoms): 6 to 8 s each on 16 vCPUs (AMD EPYC).", "HSE06 band edges of a bulk crystal in our DFT code, 2 runs (12 to 18 atoms): 9 to 26 s each on 16 vCPUs (AMD EPYC, Intel Xeon).", "r²SCAN+rVV10 relaxation of a slab in our DFT code, 5 runs (48 to 102 atoms): 68 to 608 s each on 16 vCPUs (AMD EPYC, Intel Xeon).", "r²SCAN+rVV10 single point of a slab in our DFT code, 5 runs (48 to 102 atoms): 16 to 133 s each on 16 vCPUs (AMD EPYC, Intel Xeon)."]}